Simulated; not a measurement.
{"material": "P4₂/mnm MgF₂(100) on R-3c LaAlO₃(11-20)", "family": "junctions of semiconductors and insulators", "design": {"substrate": "LaAlO3", "film": "MgF2", "fit": 1}, "method": "One abrupt interface between two stoichiometric slabs in vacuum, at 0 K, with the film strained to the substrate. Indices are on the axes of each space group's standard setting. Each crystal was relaxed beforehand in r²SCAN+rVV10 in VASP. The learned potential PET-MAD ranked its faces and endings, and with D3 chose the arrangement, and but for magnetic metals and some other magnets set the film's thinning and inner displacements and each slab's far face, which DFT holds as they are. r²SCAN+rVV10 in our DFT code (PAW, 480 eV, dipole correction) relaxed up to 6 Å on each side of the interface, and the same atoms of each slab alone, for up to three pairs of endings. The values are those of the pair with the highest work of separation less the cost of its two cuts, which is the potential's less what the bare slabs gain in DFT. Band edges are those of the unstrained bulk crystals in HSE06, plus any spin–orbit shift from r²SCAN in VASP, lined up by the atoms' potentials in each slab's middle, and followed to the interface along any field there.", "check_against_measurements": {"summary": "The valence offsets were compared with published measurements on 103 pairs, whatever face was measured, and the conduction offsets on 40, many of them derived from measured gaps. They were 0.91 and 0.93 eV off (root mean square). Half of the valence offsets were within 0.38 eV, but 19 missed by over 1 eV, and the worst by 3.9 eV. Sorted afterwards, those with a face that is said to be made neutral by a partly filled plane, or with a warning of a field, did no better than predicting no change, and those with a gap of over 6 eV were about 1.2 eV off. The work and the dipole are unchecked. About a fifth of the library was added after this comparison: most of its magnets, ordered alloys and semimetals, every crystal of over 24 atoms, and those with Pr, Nd or a noble gas.", "properties": {"valence offset": {"bar": "missed, with a mean error in a change of 0.92 eV, against a bar of 0.35 and 1.76 for predicting no change", "least_change_taken_as_resolved": "0.95 eV"}, "conduction offset": {"bar": "missed, with a mean error in a change of 0.70 eV, against a bar of 0.35 and 1.42 for predicting no change", "least_change_taken_as_resolved": "0.95 eV"}}}, "warnings": ["Nothing tests how far the two crystals would react in time, or whether this interface could be grown. Other faces, endings or oxygen contents can give very different values."], "caution": "Some of these results are doubtful; see the notes after them.", "substrate": {"formula": "LaAlO3", "space_group": "R-3c", "lattice_lengths_A": [5.35, 5.35, 13.066], "face": "(11-20)", "cells_in_the_ending": 1, "outer_planes_before_relaxing": "O₂, La₂Al₂O at 1.4 Å, O at 1.6 Å, O₄ at 2.8 Å (the cut goes through a plane of O₄, and leaves it partly filled, with O₂)", "on_the_relaxed_bare_face": "each element's outermost atom lies at a depth of 0.0 Å for O, 0.9 Å for La and 1.1 Å for Al", "hse06_gap_eV": 5.24, "r2scan_rvv10_gap_without_spin_orbit_coupling_eV": 4.34, "spin_orbit_coupling_included": true, "bare_ionisation_energy_eV": 7.44, "bare_electron_affinity_eV": 2.2}, "film": {"formula": "MgF2", "space_group": "P4_2/mnm", "lattice_lengths_A": [4.586, 4.586, 3.027], "face": "(100)", "cells_in_the_ending": 1, "outer_planes_before_relaxing": "F, Mg at 0.9 Å, F at 1.8 Å, F at 2.3 Å", "on_the_relaxed_bare_face": "each element's outermost atom lies at a depth of 0.0 Å for F and 0.9 Å for Mg", "note": "The lattice lengths are the unstrained crystal's, and the bare levels the strained film's.", "hse06_gap_eV": 9.63, "r2scan_rvv10_gap_without_spin_orbit_coupling_eV": 8.14, "spin_orbit_coupling_included": false, "bare_ionisation_energy_eV": 11.35, "bare_electron_affinity_eV": 1.72}, "fit": "3 cells of MgF₂(100) on 1 of LaAlO₃(11-20), with [01-1] along [1-10-1], in 40.4 Å² and 142 atoms; the film is strained by +1.8% and −4.8% in the plane and +2.4% along its normal", "values": {"valence_offset_eV": -3.19, "conduction_offset_eV": 1.2, "work_of_separation_J_per_m2": 1.85, "shortest_distance_across_A": 1.93, "interface_dipole_eV": 0.72, "alignment": "straddling (type I), with the lower conduction edge in LaAlO₃ and the higher valence edge in LaAlO₃"}, "standard_errors": {"work_of_separation_J_per_m2": 0.12, "valence_offset_eV": 0.09, "conduction_offset_eV": 0.09, "interface_dipole_eV": 0.01, "shortest_distance_across_A": 0.01}, "definitions": {"valence_offset_eV": "The film's valence edge less the substrate's.", "conduction_offset_eV": "The film's conduction edge less the substrate's.", "work_of_separation_J_per_m2": "The energy to part the interface into two relaxed slabs, with the film still strained.", "shortest_distance_across_A": "The shortest distance between an atom of the substrate and one of the film.", "interface_dipole_eV": "How far joining raises the film's levels against the substrate's, from where a common vacuum level puts them.", "standard_errors": "Rough allowances for tied endings, a field in a slab, charge in r²SCAN's bands or a semimetal's gap on the k-mesh. They aren't statistical, and leave out the method's own error."}, "search": ["the learned potential PET-MAD, with D3's dispersion, relaxed 32 placings of 3 pairs of endings, and has a work of separation of 1.99 J/m² for this one", "LaAlO₃ ends, before relaxing and in one cell of its face, in O₂, La₂Al₂O at 1.4 Å, O at 1.6 Å, O₄ at 2.8 Å (the cut goes through a plane of O₄, and leaves it partly filled, with O₂)", "MgF₂ ends, before relaxing and in one cell of its face, in F, Mg at 0.9 Å, F at 1.8 Å, F at 2.3 Å"], "other_endings": ["in the same DFT with LaAlO₃ ending in another arrangement of the same planes, which ranks 0.05 J/m² behind: valence offset −3.01 eV, conduction offset +1.37 eV, dipole +0.69 eV and work of separation 1.75 J/m², with a bare ionisation energy of 7.64 eV for LaAlO₃ and Mg–O nearest across (its joined cell's furthest atom, of F, moved 0.50 Å)", "in the same DFT with LaAlO₃ ending in O₂, La₂Al₂O at 1.2 Å, O at 1.4 Å, O₄ at 2.6 Å (the cut goes through a plane of O₄, and leaves it partly filled, with O₂), which ranks 0.08 J/m² behind: valence offset −3.12 eV, conduction offset +1.27 eV, dipole +0.69 eV and work of separation 1.61 J/m², with a bare ionisation energy of 7.54 eV for LaAlO₃ and Mg–O nearest across (its joined cell's furthest atom, of O, moved 0.50 Å)", "another pair of endings ties with the first, in this ranking or in the potential's alone, so its values could have come first"], "bonding": "shortest distance across 1.93 Å (F–Al, the film's atom first); contacts within 1.17 times their covalent radii and 0.7 Å of both atoms' shortest: F–Al 5.0 per nm² at 1.93–1.96 Å, Mg–O 7.4 per nm² at 1.96–2.13 Å, F–La 5.0 per nm² at 2.34–2.41 Å", "structure": {"cell_A": [[5.339, 0.0, 0.0], [-0.02, 7.558, 0.0], [0.0, 0.0, 50.4]], "symbols": "O O O La La Al Al O O O O O O La La Al Al O O O O O O La La Al Al O O O O O O La La Al Al O O O O O O La La Al Al O O O O O O La La Al Al O O O O O O La La Al Al O O O F Mg F F Mg F F Mg F F Mg F F Mg F F Mg F F Mg F F Mg F F Mg F F Mg F F Mg F F Mg F F Mg F F Mg F F Mg F F Mg F F Mg F F Mg F F Mg F F Mg F F Mg F F Mg F F Mg F F Mg F", "substrate_atoms": 70, "positions_from_the_learned_potential_A": [[1.66, 0.02, 6.56], [1.63, 3.77, 6.6], [5.16, 5.68, 7.41], [2.6, 5.68, 7.53], [2.6, 1.9, 7.55], [0.15, 7.53, 7.65], [0.14, 3.81, 7.67], [5.23, 1.88, 7.57], [3.91, 3.82, 8.76], [1.24, 7.45, 9.08], [3.96, 7.52, 8.83], [1.19, 3.87, 9.14], [2.65, 1.89, 10.15], [5.32, 1.88, 10.27], [5.28, 5.69, 10.3], [2.67, 3.77, 10.27], [2.66, 0.01, 10.27], [2.71, 5.67, 10.39], [1.33, 0.09, 11.62], [4.09, 3.67, 11.51], [1.44, 3.69, 11.73], [4.0, 0.1, 11.62], [5.32, 5.67, 12.8], [2.65, 5.67, 12.95], [2.66, 1.89, 12.95], [5.32, 7.56, 12.95], [5.33, 3.78, 12.95], [5.33, 1.89, 13.1], [3.92, 3.89, 14.21], [1.39, 7.45, 14.21], [4.06, 7.45, 14.36], [1.25, 3.89, 14.36], [2.66, 1.89, 15.47], [5.33, 1.89, 15.62], [5.32, 5.67, 15.62], [2.66, 3.78, 15.62], [2.65, 7.56, 15.62], [2.65, 5.67, 15.77], [1.26, 0.11, 16.89], [4.07, 3.67, 16.89], [1.4, 3.67, 17.04], [3.93, 0.11, 17.04], [5.32, 5.67, 18.15], [2.65, 5.67, 18.3], [2.66, 1.89, 18.3], [5.32, 7.56, 18.3], [5.33, 3.78, 18.3], [5.33, 1.89, 18.45], [3.99, 3.88, 19.63], [1.35, 7.47, 19.6], [4.02, 7.44, 19.66], [1.32, 3.88, 19.63], [2.71, 1.89, 20.81], [5.33, 1.89, 20.98], [5.31, 5.66, 20.97], [2.65, 3.78, 20.96], [2.67, 7.55, 20.95], [2.63, 5.67, 21.1], [1.37, 0.14, 22.32], [3.93, 3.68, 22.41], [1.27, 3.62, 22.21], [4.03, 0.11, 22.3], [0.02, 5.65, 23.34], [2.55, 5.68, 23.61], [2.68, 1.92, 23.53], [0.03, 0.0, 23.64], [0.12, 3.78, 23.69], [5.3, 1.9, 23.83], [1.08, 7.25, 25.1], [1.66, 3.91, 24.75], [0.0, 1.99, 43.84], [3.93, 1.1, 42.9], [3.94, 2.97, 42.08], [4.88, 0.43, 41.35], [1.21, 1.13, 40.51], [2.85, 1.86, 39.65], [0.18, 1.86, 39.01], [3.88, 1.13, 38.15], [4.03, 2.92, 37.27], [4.92, 0.4, 36.68], [1.21, 1.13, 35.8], [2.83, 1.87, 34.92], [0.16, 1.87, 34.33], [3.88, 1.13, 33.45], [4.03, 2.92, 32.57], [4.92, 0.4, 31.98], [1.21, 1.13, 31.1], [2.84, 1.86, 30.23], [0.15, 1.88, 29.63], [3.88, 1.15, 28.74], [3.93, 3.01, 27.92], [4.95, 0.38, 27.29], [1.24, 1.08, 26.48], [2.95, 1.83, 25.86], [3.55, 7.03, 43.84], [2.13, 6.14, 42.9], [2.17, 0.45, 42.08], [3.08, 5.47, 41.35], [4.75, 6.17, 40.51], [1.06, 6.9, 39.65], [3.73, 6.9, 39.01], [2.09, 6.17, 38.15], [2.25, 0.4, 37.27], [3.13, 5.43, 36.68], [4.75, 6.17, 35.8], [1.04, 6.91, 34.92], [3.71, 6.91, 34.33], [2.09, 6.17, 33.45], [2.25, 0.4, 32.57], [3.13, 5.43, 31.98], [4.75, 6.17, 31.1], [1.06, 6.88, 30.21], [3.76, 6.88, 29.6], [2.14, 6.15, 28.73], [2.24, 0.37, 27.95], [3.17, 5.52, 27.07], [4.95, 6.24, 26.24], [3.9, 7.24, 24.86], [1.77, 4.51, 43.84], [0.36, 3.62, 42.9], [0.37, 5.49, 42.08], [1.31, 2.95, 41.35], [2.98, 3.65, 40.51], [4.63, 4.38, 39.65], [1.96, 4.38, 39.01], [0.31, 3.65, 38.15], [0.46, 5.44, 37.27], [1.36, 2.92, 36.68], [2.98, 3.65, 35.8], [4.61, 4.39, 34.92], [1.94, 4.39, 34.33], [0.31, 3.65, 33.45], [0.46, 5.44, 32.57], [1.36, 2.92, 31.98], [2.98, 3.65, 31.1], [4.61, 4.4, 30.23], [1.95, 4.38, 29.57], [0.26, 3.67, 28.76], [0.54, 5.4, 27.73], [1.2, 2.86, 27.3], [2.78, 3.69, 26.43], [4.33, 4.25, 25.2]], "relaxed_positions_A": [[1.66, 0.02, 6.56], [1.63, 3.77, 6.6], [5.16, 5.68, 7.41], [2.6, 5.68, 7.53], [2.6, 1.9, 7.55], [0.15, 7.53, 7.65], [0.14, 3.81, 7.67], [5.23, 1.88, 7.57], [3.91, 3.82, 8.76], [1.24, 7.45, 9.08], [3.96, 7.52, 8.83], [1.19, 3.87, 9.14], [2.65, 1.89, 10.15], [5.32, 1.88, 10.27], [5.28, 5.69, 10.3], [2.67, 3.77, 10.27], [2.66, 0.01, 10.27], [2.71, 5.67, 10.39], [1.33, 0.09, 11.62], [4.09, 3.67, 11.51], [1.44, 3.69, 11.73], [4.0, 0.1, 11.62], [5.32, 5.67, 12.8], [2.65, 5.67, 12.95], [2.66, 1.89, 12.95], [5.32, 7.56, 12.95], [5.33, 3.78, 12.95], [5.33, 1.89, 13.1], [3.92, 3.89, 14.21], [1.39, 7.45, 14.21], [4.06, 7.45, 14.36], [1.25, 3.89, 14.36], [2.66, 1.89, 15.47], [5.33, 1.89, 15.62], [5.32, 5.67, 15.62], [2.66, 3.78, 15.62], [2.65, 7.56, 15.62], [2.65, 5.67, 15.77], [1.26, 0.11, 16.89], [4.07, 3.67, 16.89], [1.4, 3.67, 17.04], [3.93, 0.11, 17.04], [5.32, 5.67, 18.15], [2.65, 5.67, 18.3], [2.66, 1.89, 18.3], [5.32, 7.56, 18.3], [5.33, 3.78, 18.3], [5.33, 1.89, 18.45], [3.99, 3.89, 19.64], [1.35, 7.46, 19.61], [4.02, 7.43, 19.67], [1.32, 3.89, 19.64], [2.7, 1.89, 20.81], [5.33, 1.89, 20.98], [5.31, 5.66, 20.97], [2.64, 3.78, 20.97], [2.68, 7.56, 20.97], [2.64, 5.67, 21.14], [1.38, 0.15, 22.34], [3.93, 3.67, 22.44], [1.27, 3.61, 22.23], [4.03, 0.13, 22.32], [0.01, 5.65, 23.36], [2.56, 5.68, 23.63], [2.69, 1.91, 23.57], [0.03, 0.01, 23.66], [0.12, 3.77, 23.71], [5.31, 1.9, 23.88], [1.09, 7.25, 25.11], [1.65, 3.91, 24.79], [-0.01, 1.99, 43.87], [3.92, 1.1, 42.93], [3.93, 2.98, 42.11], [4.87, 0.43, 41.38], [1.2, 1.14, 40.54], [2.85, 1.86, 39.68], [0.18, 1.86, 39.05], [3.87, 1.14, 38.18], [4.02, 2.92, 37.3], [4.92, 0.4, 36.71], [1.2, 1.14, 35.83], [2.83, 1.87, 34.96], [0.16, 1.87, 34.36], [3.87, 1.14, 33.48], [4.02, 2.92, 32.61], [4.92, 0.4, 32.02], [1.2, 1.14, 31.14], [2.83, 1.86, 30.27], [0.14, 1.88, 29.67], [3.87, 1.15, 28.76], [3.91, 3.02, 27.97], [4.95, 0.36, 27.32], [1.22, 1.08, 26.49], [2.94, 1.83, 25.9], [3.54, 7.03, 43.87], [2.12, 6.14, 42.93], [2.16, 0.46, 42.11], [3.08, 5.47, 41.38], [4.75, 6.18, 40.54], [1.05, 6.9, 39.68], [3.72, 6.9, 39.05], [2.08, 6.18, 38.18], [2.25, 0.4, 37.3], [3.12, 5.44, 36.71], [4.75, 6.18, 35.83], [1.03, 6.91, 34.96], [3.7, 6.91, 34.36], [2.08, 6.18, 33.48], [2.25, 0.4, 32.61], [3.12, 5.44, 32.02], [4.75, 6.18, 31.14], [1.05, 6.88, 30.25], [3.74, 6.89, 29.64], [2.14, 6.15, 28.75], [2.22, 0.38, 27.98], [3.19, 5.52, 27.13], [4.96, 6.21, 26.24], [3.9, 7.24, 24.89], [1.77, 4.51, 43.87], [0.35, 3.62, 42.93], [0.37, 5.5, 42.11], [1.3, 2.95, 41.38], [2.97, 3.66, 40.54], [4.62, 4.38, 39.68], [1.95, 4.38, 39.05], [0.31, 3.66, 38.18], [0.45, 5.44, 37.3], [1.35, 2.92, 36.71], [2.97, 3.66, 35.83], [4.6, 4.39, 34.96], [1.93, 4.39, 34.36], [0.31, 3.66, 33.48], [0.45, 5.44, 32.61], [1.35, 2.92, 32.02], [2.97, 3.66, 31.14], [4.6, 4.41, 30.27], [1.94, 4.38, 29.62], [0.25, 3.67, 28.79], [0.55, 5.4, 27.75], [1.19, 2.85, 27.34], [2.76, 3.69, 26.47], [4.33, 4.26, 25.23]], "largest_force_eV_per_A": 0.011}, "notes_on_the_results": {"warnings": ["LaAlO₃'s bare levels, and so the dipole, are those of its partly filled plane, and may be far from a real surface's. So may the line-up, where the crystals hardly bond.", "The joined cell has rearranged, moving an atom of F in MgF₂ by 2.6 Å, and another search could end elsewhere.", "The crystals have begun to react or mix, and the values include that. These atoms have lost at least half of their shortest bonds to their own crystal, and are bonded to the other: 1 F of MgF₂ (from Mg to Al)."]}, "run_times": ["structure search with the learned potential PET-MAD and D3 (142 atoms): 506 s on 16 vCPUs (AMD EPYC).", "r²SCAN+rVV10 potentials and edges of a bulk crystal in our DFT code, 2 runs (6 to 10 atoms): 3 to 9 s each on 16 vCPUs (AMD EPYC, Intel Xeon).", "HSE06 band edges of a bulk crystal in our DFT code, 2 runs (6 to 10 atoms): 5 to 6 s each on 16 vCPUs (AMD EPYC, Intel Xeon).", "r²SCAN+rVV10 relaxation of a slab in our DFT code, 7 runs (70 to 142 atoms): 30 to 339 s each on 16 vCPUs (AMD EPYC, Intel Xeon).", "r²SCAN+rVV10 single point of a slab in our DFT code, 7 runs (70 to 142 atoms): 22 to 188 s each on 16 vCPUs (AMD EPYC, Intel Xeon)."]}